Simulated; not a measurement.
{"material": "I4₁/a BaWO₄(112) on Pnma SrH₂(100)", "family": "junctions of semiconductors and insulators", "design": {"substrate": "SrH2", "film": "BaWO4", "fit": 1}, "method": "One abrupt interface between two stoichiometric slabs in vacuum, at 0 K, with the film strained to the substrate. Indices are on the axes of each space group's standard setting. Each crystal was relaxed beforehand in r²SCAN+rVV10 in VASP. The learned potential PET-MAD ranked its faces and endings, and with D3 chose the arrangement, and but for magnetic metals and some other magnets set the film's thinning and inner displacements and each slab's far face, which DFT holds as they are. r²SCAN+rVV10 in our DFT code (PAW, 480 eV, dipole correction) relaxed up to 6 Å on each side of the interface, and the same atoms of each slab alone, for up to three pairs of endings. The values are those of the pair with the highest work of separation less the cost of its two cuts, which is the potential's less what the bare slabs gain in DFT. Band edges are those of the unstrained bulk crystals in HSE06, plus any spin–orbit shift from r²SCAN in VASP, lined up by the atoms' potentials in each slab's middle, and followed to the interface along any field there.", "check_against_measurements": {"summary": "The valence offsets were compared with published measurements on 103 pairs, whatever face was measured, and the conduction offsets on 40, many of them derived from measured gaps. They were 0.91 and 0.93 eV off (root mean square). Half of the valence offsets were within 0.38 eV, but 19 missed by over 1 eV, and the worst by 3.9 eV. Sorted afterwards, those with a face that is said to be made neutral by a partly filled plane, or with a warning of a field, did no better than predicting no change, and those with a gap of over 6 eV were about 1.2 eV off. The work and the dipole are unchecked. About a fifth of the library was added after this comparison: most of its magnets, ordered alloys and semimetals, every crystal of over 24 atoms, and those with Pr, Nd or a noble gas.", "properties": {"valence offset": {"bar": "missed, with a mean error in a change of 0.92 eV, against a bar of 0.35 and 1.76 for predicting no change", "least_change_taken_as_resolved": "0.95 eV"}, "conduction offset": {"bar": "missed, with a mean error in a change of 0.70 eV, against a bar of 0.35 and 1.42 for predicting no change", "least_change_taken_as_resolved": "0.95 eV"}}}, "known_limit": "Our DFT code often warns that a k-mesh, which is shifted off Γ, lacks the crystal's symmetry. For 107 bulk crystals with that warning, the HSE06 gaps were within 0.1 eV of VASP's. Its effect on the slabs is untested.", "warnings": ["Nothing tests how far the two crystals would react in time, or whether this interface could be grown. Other faces, endings or oxygen contents can give very different values."], "caution": "Some of these results are doubtful; see the notes after them.", "substrate": {"formula": "SrH2", "space_group": "Pnma", "lattice_lengths_A": [6.319, 3.831, 7.287], "face": "(100)", "cells_in_the_ending": 1, "outer_planes_before_relaxing": "H, H at 0.8 Å, Sr₂ at 1.4 Å, H at 2.1 Å", "on_the_relaxed_bare_face": "each element's outermost atom lies at a depth of 0.0 Å for H and 0.9 Å for Sr", "hse06_gap_eV": 4.21, "r2scan_rvv10_gap_without_spin_orbit_coupling_eV": 3.66, "spin_orbit_coupling_included": true, "bare_ionisation_energy_eV": 5.83, "bare_electron_affinity_eV": 1.62}, "film": {"formula": "BaWO4", "space_group": "I4_1/a", "lattice_lengths_A": [5.609, 5.609, 12.56], "face": "(112)", "cells_in_the_ending": 1, "outer_planes_before_relaxing": "O, O₂ at 1.0 Å, Ba₂W₂O at 1.7 Å, O at 1.9 Å (the cut goes through a plane of O₂, and leaves it partly filled, with O)", "on_the_relaxed_bare_face": "each element's outermost atom lies at a depth of 0.0 Å for O, 1.6 Å for W and 1.7 Å for Ba", "note": "The lattice lengths are the unstrained crystal's, and the bare levels the strained film's.", "hse06_gap_eV": 6.22, "r2scan_rvv10_gap_without_spin_orbit_coupling_eV": 5.19, "spin_orbit_coupling_included": true, "bare_ionisation_energy_eV": 8.23, "bare_electron_affinity_eV": 2.01}, "fit": "1 cell of BaWO₄(112) on 2 of SrH₂(100), with [11-1] along [001], in 55.8 Å² and 144 atoms; the film is strained by −1.9% and −3.4% in the plane and +2.4% along its normal", "values": {"valence_offset_eV": -2.92, "conduction_offset_eV": -0.91, "work_of_separation_J_per_m2": 0.94, "shortest_distance_across_A": 2.0, "interface_dipole_eV": -0.52, "alignment": "staggered (type II), with the lower conduction edge in BaWO₄ and the higher valence edge in SrH₂"}, "standard_errors": {}, "definitions": {"valence_offset_eV": "The film's valence edge less the substrate's.", "conduction_offset_eV": "The film's conduction edge less the substrate's.", "work_of_separation_J_per_m2": "The energy to part the interface into two relaxed slabs, with the film still strained.", "shortest_distance_across_A": "The shortest distance between an atom of the substrate and one of the film.", "interface_dipole_eV": "How far joining raises the film's levels against the substrate's, from where a common vacuum level puts them."}, "search": ["the learned potential PET-MAD, with D3's dispersion, relaxed 32 placings, and has a work of separation of 1.07 J/m² for this one", "SrH₂ ends, before relaxing and in one cell of its face, in H, H at 0.8 Å, Sr₂ at 1.4 Å, H at 2.1 Å", "BaWO₄ ends, before relaxing and in one cell of its face, in O, O₂ at 1.0 Å, Ba₂W₂O at 1.7 Å, O at 1.9 Å (the cut goes through a plane of O₂, and leaves it partly filled, with O)"], "other_endings": [], "bonding": "shortest distance across 2.00 Å (W–H, the film's atom first); contacts within 1.17 times their covalent radii and 0.7 Å of both atoms' shortest: W–H 1.8 per nm² at 2.00 Å, O–Sr 10.7 per nm² at 2.50–2.95 Å, Ba–H 3.6 per nm² at 2.52–2.55 Å", "structure": {"cell_A": [[0.0, 7.287, 0.0], [-7.663, 0.0, 0.0], [0.0, 0.0, 53.76]], "symbols": "H H Sr Sr H H H H Sr Sr H H H H Sr Sr H H H H Sr Sr H H H H Sr Sr H H H H Sr Sr H H H H Sr Sr H H H H Sr Sr H H H H Sr Sr H H H H Sr Sr H H H H Sr Sr H H H H Sr Sr H H O O O O Ba Ba W W O O O O O O O O Ba Ba W W O O O O O O O O Ba Ba W W O O O O O O O O Ba Ba W W O O O O O O O O Ba Ba W W O O O O O O O O Ba Ba W W O O O O", "substrate_atoms": 72, "positions_from_the_learned_potential_A": [[-0.95, 4.98, 7.31], [-0.95, 0.63, 7.58], [-2.87, 6.36, 8.18], [-0.95, 2.85, 8.53], [-2.87, 4.08, 9.12], [-2.87, 1.27, 9.77], [-0.95, 5.96, 10.15], [-0.96, 3.11, 10.94], [-2.87, 4.47, 11.51], [-0.96, 0.79, 11.6], [-2.87, 6.77, 12.24], [-2.87, 2.35, 12.97], [-0.96, 4.94, 13.31], [-0.96, 0.52, 14.06], [-2.87, 6.47, 14.65], [-0.96, 2.82, 14.78], [-2.87, 4.16, 15.38], [-2.87, 1.3, 16.13], [-0.96, 5.99, 16.47], [-0.96, 3.13, 17.22], [-2.87, 4.46, 17.81], [-0.96, 0.82, 17.94], [-2.87, 6.77, 18.54], [-2.87, 2.35, 19.29], [-0.96, 4.94, 19.63], [-0.94, 0.54, 20.35], [-2.87, 6.47, 20.93], [-0.93, 2.84, 21.12], [-2.88, 4.11, 21.63], [-2.87, 1.28, 22.45], [-1.23, 6.03, 22.66], [-0.93, 3.11, 23.53], [-2.89, 4.36, 24.03], [-0.9, 0.73, 24.23], [-1.21, 5.61, 25.3], [-2.78, 2.02, 25.19], [-4.79, 4.98, 7.31], [-4.78, 0.63, 7.58], [-6.7, 6.36, 8.18], [-4.79, 2.85, 8.53], [-6.7, 4.08, 9.12], [-6.7, 1.27, 9.77], [-4.79, 5.96, 10.15], [-4.79, 3.11, 10.94], [-6.7, 4.47, 11.51], [-4.79, 0.79, 11.6], [-6.7, 6.77, 12.24], [-6.7, 2.35, 12.97], [-4.79, 4.94, 13.31], [-4.79, 0.52, 14.06], [-6.7, 6.47, 14.65], [-4.79, 2.82, 14.78], [-6.7, 4.16, 15.38], [-6.7, 1.3, 16.13], [-4.79, 5.99, 16.47], [-4.79, 3.13, 17.22], [-6.7, 4.46, 17.81], [-4.79, 0.82, 17.94], [-6.7, 6.77, 18.54], [-6.7, 2.35, 19.29], [-4.79, 4.94, 19.63], [-4.81, 0.53, 20.36], [-6.72, 6.51, 21.14], [-4.82, 2.83, 21.11], [-6.69, 4.21, 21.78], [-6.71, 1.45, 22.3], [-4.44, 6.02, 22.78], [-4.83, 3.09, 23.53], [-6.71, 4.38, 24.31], [-4.81, 0.77, 24.23], [-6.68, 6.69, 23.86], [-6.72, 1.96, 25.13], [-2.07, 6.47, 46.45], [-2.14, 3.25, 45.69], [-0.14, 1.19, 45.51], [-6.96, 3.8, 45.12], [-6.65, 6.33, 44.75], [-4.55, 2.73, 44.79], [-2.68, 6.25, 44.86], [-0.7, 2.72, 44.83], [-4.21, 5.29, 44.89], [-3.15, 0.57, 44.19], [-1.35, 5.58, 43.85], [-6.02, 1.16, 43.12], [-1.06, 2.57, 43.07], [-6.05, 5.39, 42.27], [-4.23, 3.2, 42.1], [-3.27, 5.81, 41.56], [-2.72, 1.11, 41.44], [-0.84, 4.71, 41.36], [-6.53, 1.09, 41.41], [-4.68, 4.75, 41.35], [-0.3, 0.05, 41.25], [-6.92, 2.67, 40.68], [-5.18, 0.46, 40.46], [-2.33, 3.24, 39.71], [-5.07, 4.66, 39.61], [-2.21, 0.15, 38.86], [-0.48, 5.23, 38.63], [-7.08, 0.58, 38.14], [-6.57, 3.17, 37.95], [-4.66, 6.8, 37.93], [-2.73, 3.16, 37.96], [-0.84, 6.82, 37.92], [-4.15, 2.11, 37.74], [-3.09, 4.74, 37.25], [-1.35, 2.54, 37.02], [-6.17, 5.31, 36.27], [-1.24, 6.74, 36.17], [-6.04, 2.23, 35.42], [-4.31, 0.02, 35.19], [-3.25, 2.65, 34.7], [-2.74, 5.25, 34.51], [-0.82, 1.59, 34.5], [-6.56, 5.24, 34.52], [-4.67, 1.61, 34.48], [-0.32, 4.19, 34.3], [-6.92, 6.82, 33.81], [-5.18, 4.61, 33.59], [-2.33, 0.1, 32.83], [-5.07, 1.53, 32.74], [-2.21, 4.31, 31.99], [-0.38, 2.09, 31.72], [-7.1, 4.74, 31.08], [-6.49, 0.06, 31.03], [-4.71, 3.64, 31.06], [-2.73, 7.28, 31.11], [-0.86, 3.67, 31.05], [-4.1, 6.19, 30.86], [-3.25, 1.56, 30.42], [-1.31, 6.77, 30.17], [-6.34, 2.03, 28.98], [-1.37, 3.56, 29.35], [-5.94, 6.32, 28.35], [-4.17, 4.08, 28.18], [-3.11, 6.63, 27.77], [-2.75, 1.9, 27.81], [-0.7, 5.63, 27.83], [-6.57, 1.98, 27.21], [-4.55, 5.65, 27.46], [-0.39, 0.96, 26.99], [-6.84, 3.72, 26.82], [-5.03, 1.24, 26.68], [-4.71, 5.5, 25.67]], "relaxed_positions_A": [[-0.95, 4.98, 7.31], [-0.95, 0.63, 7.58], [-2.87, 6.36, 8.18], [-0.95, 2.85, 8.53], [-2.87, 4.08, 9.12], [-2.87, 1.27, 9.77], [-0.95, 5.96, 10.15], [-0.96, 3.11, 10.94], [-2.87, 4.47, 11.51], [-0.96, 0.79, 11.6], [-2.87, 6.77, 12.24], [-2.87, 2.35, 12.97], [-0.96, 4.94, 13.31], [-0.96, 0.52, 14.06], [-2.87, 6.47, 14.65], [-0.96, 2.82, 14.78], [-2.87, 4.16, 15.38], [-2.87, 1.3, 16.13], [-0.96, 5.99, 16.47], [-0.96, 3.13, 17.22], [-2.87, 4.46, 17.81], [-0.96, 0.82, 17.94], [-2.87, 6.77, 18.54], [-2.87, 2.35, 19.29], [-0.96, 4.94, 19.63], [-0.95, 0.53, 20.38], [-2.87, 6.46, 20.92], [-0.94, 2.84, 21.08], [-2.89, 4.12, 21.61], [-2.88, 1.29, 22.48], [-1.17, 6.0, 22.69], [-0.93, 3.11, 23.53], [-2.91, 4.35, 23.99], [-0.91, 0.76, 24.19], [-1.4, 5.66, 25.34], [-2.76, 2.07, 25.2], [-4.79, 4.98, 7.31], [-4.78, 0.63, 7.58], [-6.7, 6.36, 8.18], [-4.79, 2.85, 8.53], [-6.7, 4.08, 9.12], [-6.7, 1.27, 9.77], [-4.79, 5.96, 10.15], [-4.79, 3.11, 10.94], [-6.7, 4.47, 11.51], [-4.79, 0.79, 11.6], [-6.7, 6.77, 12.24], [-6.7, 2.35, 12.97], [-4.79, 4.94, 13.31], [-4.79, 0.52, 14.06], [-6.7, 6.47, 14.65], [-4.79, 2.82, 14.78], [-6.7, 4.16, 15.38], [-6.7, 1.3, 16.13], [-4.79, 5.99, 16.47], [-4.79, 3.13, 17.22], [-6.7, 4.46, 17.81], [-4.79, 0.82, 17.94], [-6.7, 6.77, 18.54], [-6.7, 2.35, 19.29], [-4.79, 4.94, 19.63], [-4.81, 0.52, 20.39], [-6.71, 6.47, 21.04], [-4.82, 2.82, 21.09], [-6.69, 4.19, 21.77], [-6.71, 1.37, 22.4], [-4.53, 6.0, 22.78], [-4.85, 3.08, 23.55], [-6.72, 4.39, 24.28], [-4.82, 0.76, 24.24], [-6.71, 6.7, 24.25], [-6.74, 1.97, 25.23], [-2.07, 6.46, 46.43], [-2.14, 3.24, 45.66], [-0.14, 1.18, 45.48], [-6.96, 3.79, 45.09], [-6.65, 6.32, 44.72], [-4.55, 2.72, 44.77], [-2.68, 6.24, 44.83], [-0.7, 2.71, 44.81], [-4.21, 5.28, 44.87], [-3.15, 0.56, 44.17], [-1.35, 5.57, 43.82], [-6.02, 1.15, 43.09], [-1.06, 2.56, 43.05], [-6.05, 5.38, 42.25], [-4.23, 3.19, 42.07], [-3.27, 5.8, 41.53], [-2.72, 1.1, 41.41], [-0.84, 4.7, 41.34], [-6.53, 1.08, 41.39], [-4.68, 4.74, 41.32], [-0.3, 0.04, 41.23], [-6.92, 2.66, 40.66], [-5.18, 0.45, 40.43], [-2.33, 3.23, 39.68], [-5.07, 4.65, 39.58], [-2.21, 0.14, 38.83], [-0.48, 5.22, 38.6], [-7.08, 0.57, 38.11], [-6.57, 3.16, 37.92], [-4.66, 6.79, 37.91], [-2.73, 3.15, 37.93], [-0.84, 6.81, 37.89], [-4.15, 2.1, 37.71], [-3.09, 4.73, 37.22], [-1.35, 2.53, 37.0], [-6.17, 5.3, 36.24], [-1.24, 6.73, 36.15], [-6.04, 2.22, 35.4], [-4.31, 0.01, 35.16], [-3.25, 2.64, 34.68], [-2.74, 5.24, 34.49], [-0.82, 1.58, 34.47], [-6.56, 5.23, 34.5], [-4.67, 1.6, 34.46], [-0.32, 4.18, 34.28], [-6.92, 6.81, 33.79], [-5.18, 4.6, 33.56], [-2.33, 0.09, 32.81], [-5.07, 1.52, 32.71], [-2.21, 4.3, 31.96], [-0.38, 2.08, 31.72], [-7.08, 4.74, 31.16], [-6.49, 0.08, 30.93], [-4.7, 3.62, 30.96], [-2.72, 7.26, 31.08], [-0.83, 3.67, 31.04], [-4.11, 6.18, 30.86], [-3.19, 1.55, 30.42], [-1.29, 6.7, 30.18], [-6.24, 2.06, 29.01], [-1.3, 3.55, 29.33], [-5.96, 6.3, 28.39], [-4.09, 4.13, 28.23], [-3.12, 6.7, 27.91], [-2.75, 1.95, 27.75], [-0.7, 5.64, 27.76], [-6.54, 1.99, 27.22], [-4.53, 5.69, 27.52], [-0.38, 0.99, 27.08], [-6.79, 3.74, 26.84], [-5.02, 1.19, 26.69], [-4.63, 5.52, 25.74]], "largest_force_eV_per_A": 0.034}, "notes_on_the_results": {"warnings": ["In the slab of BaWO₄, the elements' potentials have shifted from the bulk's by amounts that differ by 0.26 eV, and their mean places its edges.", "BaWO₄'s bare levels, and so the dipole, are those of its partly filled plane, and may be far from a real surface's. So may the line-up, where the crystals hardly bond.", "The joined cell has rearranged, moving an atom of H in SrH₂ by 1.9 Å, and another search could end elsewhere."]}, "run_times": ["structure search with the learned potential PET-MAD and D3 (144 atoms): 307 s on 16 vCPUs (AMD EPYC).", "r²SCAN+rVV10 potentials and edges of a bulk crystal in our DFT code, 2 runs (12 atoms): 6 s each on 16 vCPUs (AMD EPYC, Intel Xeon).", "HSE06 band edges of a bulk crystal in our DFT code, 2 runs (12 atoms): 5 to 25 s each on 16 vCPUs (AMD EPYC, Intel Xeon).", "r²SCAN+rVV10 relaxation of a slab in our DFT code, 3 runs (72 to 144 atoms): 32 to 315 s each on 16 vCPUs (AMD EPYC, Intel Xeon).", "r²SCAN+rVV10 single point of a slab in our DFT code, 3 runs (72 to 144 atoms): 29 to 308 s each on 16 vCPUs (AMD EPYC, Intel Xeon)."]}